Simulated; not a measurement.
{"material": "amorphous Si₂₀Ge₁₇As₅Te₅₈", "family": "chalcogenide glasses", "design": {"Ge": 17, "As": 5, "Sb": 0, "Si": 20, "Ga": 0, "chalcogens": {"Te": 100}}, "nominal_atomic_percent": {"Si": 20, "Ge": 17, "As": 5, "Te": 58.0}, "method": "One small cell of this glass, which a learned potential quenched from the melt. r²SCAN-D3 in the DFT code relaxed the atoms without spin, in a cell whose volume the potential had set, and HSE06 was run on the result. A gap lies between a cell's highest filled and lowest empty levels at Γ. The gap without tail states leaves about four orbitals per hundred atoms out of each band. The formation energy is from the elements' crystals, with no correction. The quench is many orders of magnitude faster than any real melt's, and the glass has no hydrogen or pores, so a deposited film may be denser or lighter. This composition may crystallise or unmix when it is really melted. In tests r²SCAN-D3 lowered the potential's resting cells by 20 to 75 meV/atom, so the potential's structures are approximate.", "check_against_measurements": "None of these values has been checked against measurements.", "atoms_in_the_cell": {"As": 4, "Ge": 14, "Si": 16, "Te": 47}, "shows_crystalline_order": false, "formation_energy_ev_per_atom": 0.04, "r2scan_gap_ev": 0.615, "r2scan_gap_without_tail_states_ev": 1.107, "hse06_gap_ev": 0.87, "hse06_gap_without_tail_states_ev": 1.478, "relaxation": {"converged": true, "steps": 34, "energy_change_ev": -1.703, "largest_force_left_ev_per_angstrom": 0.033}, "structure_from_the_learned_potential": {"cubic_cell_side_angstrom": 14.046, "positions_angstrom": {"As": [[9.925, 12.833, 7.468], [1.024, 10.154, 9.003], [3.488, 12.855, 0.865], [0.865, 3.439, 6.161]], "Ge": [[3.693, 10.752, 13.612], [9.667, 9.115, 2.559], [1.033, 12.319, 4.586], [8.699, 6.939, 5.882], [11.113, 5.465, 1.615], [1.0, 12.901, 1.006], [0.677, 0.325, 7.696], [4.997, 5.879, 7.599], [6.575, 12.138, 2.633], [2.226, 4.585, 13.542], [12.192, 8.637, 11.758], [10.601, 3.315, 9.923], [10.166, 0.045, 9.614], [5.982, 3.232, 0.876]], "Si": [[7.637, 6.691, 1.646], [8.215, 13.617, 5.944], [13.684, 0.559, 2.049], [5.857, 6.946, 0.186], [12.998, 5.139, 12.25], [7.055, 0.469, 2.492], [4.29, 11.296, 11.32], [11.519, 6.905, 8.874], [6.114, 12.667, 8.628], [2.794, 11.669, 9.555], [4.762, 4.674, 11.41], [0.129, 3.841, 3.904], [0.199, 10.676, 1.325], [11.967, 13.004, 13.332], [2.332, 5.308, 5.735], [5.663, 9.315, 13.723]], "Te": [[9.949, 8.22, 10.274], [4.055, 11.511, 2.984], [4.068, 2.636, 12.766], [6.259, 0.641, 7.128], [4.296, 11.232, 7.58], [13.499, 6.284, 0.396], [1.566, 9.231, 13.787], [5.77, 13.36, 11.05], [10.559, 4.854, 7.794], [8.213, 11.238, 8.642], [13.675, 6.674, 10.277], [1.27, 2.507, 2.086], [0.101, 9.905, 3.687], [12.409, 1.393, 9.618], [5.174, 3.748, 9.12], [7.506, 10.89, 0.493], [4.987, 1.782, 2.937], [12.922, 13.938, 4.322], [5.898, 9.333, 11.149], [8.227, 4.402, 2.391], [8.412, 1.904, 10.076], [8.913, 1.141, 4.104], [6.916, 5.643, 12.293], [10.213, 9.246, 6.181], [10.077, 12.505, 11.728], [14.03, 11.813, 7.103], [10.572, 4.521, 12.255], [11.725, 3.578, 3.662], [4.745, 4.78, 5.227], [11.827, 10.765, 0.551], [2.42, 1.359, 5.906], [2.569, 6.896, 7.67], [12.951, 10.835, 10.345], [6.903, 7.594, 7.865], [2.925, 6.346, 11.589], [4.068, 5.861, 1.513], [9.521, 7.63, 0.25], [7.21, 8.117, 3.674], [0.996, 6.22, 3.782], [0.312, 13.326, 12.576], [2.337, 0.09, 9.735], [12.622, 8.183, 6.987], [7.635, 11.365, 4.899], [0.369, 3.127, 12.026], [11.316, 7.25, 3.604], [7.653, 1.143, 0.175], [11.537, 0.973, 0.736]]}}, "structure_relaxed_by_dft": {"cubic_cell_side_angstrom": 14.046, "positions_angstrom": {"As": [[10.002, 12.691, 7.588], [0.967, 10.223, 8.826], [3.443, 12.809, 1.001], [1.255, 3.333, 6.318]], "Ge": [[3.417, 10.772, 13.635], [9.07, 9.575, 2.165], [1.06, 12.508, 4.669], [8.752, 6.547, 5.504], [10.947, 5.534, 2.58], [0.973, 12.905, 1.128], [0.501, 0.536, 7.592], [5.421, 5.866, 7.206], [6.491, 12.167, 2.816], [2.574, 4.693, 12.923], [11.886, 9.108, 11.789], [10.543, 3.208, 10.28], [10.225, 13.976, 9.792], [6.097, 3.033, 0.597]], "Si": [[7.609, 6.683, 1.435], [8.3, 13.491, 5.996], [13.665, 0.579, 2.198], [5.699, 6.927, 0.091], [12.774, 5.275, 12.702], [7.022, 0.468, 2.484], [4.048, 11.345, 11.333], [11.543, 6.833, 9.136], [6.056, 12.688, 8.638], [2.651, 11.785, 9.483], [4.973, 4.671, 10.94], [0.223, 3.797, 4.186], [0.139, 10.693, 1.403], [12.025, 13.069, 13.42], [2.697, 5.125, 5.612], [5.398, 9.304, 13.656]], "Te": [[9.812, 8.219, 10.157], [4.015, 11.632, 3.277], [4.234, 2.666, 12.391], [6.327, 0.564, 7.035], [4.295, 11.169, 7.643], [13.066, 6.291, 0.961], [1.284, 9.244, 13.718], [5.666, 13.32, 11.072], [10.96, 4.628, 8.132], [8.177, 11.227, 8.695], [13.485, 6.958, 10.836], [1.181, 2.554, 2.236], [0.275, 9.95, 3.78], [12.378, 1.365, 10.219], [5.765, 3.776, 8.764], [7.212, 11.009, 0.487], [4.859, 1.73, 2.638], [12.8, 13.925, 4.434], [5.523, 9.286, 11.123], [8.537, 4.409, 1.897], [8.398, 1.739, 10.258], [8.966, 0.941, 4.075], [6.833, 5.937, 12.058], [10.563, 8.691, 5.865], [10.167, 12.262, 11.829], [13.97, 11.916, 7.055], [10.415, 4.529, 12.505], [11.76, 3.655, 4.233], [5.109, 4.621, 4.933], [11.725, 11.064, 0.915], [2.558, 1.145, 5.858], [3.05, 6.954, 7.342], [12.869, 11.004, 10.123], [7.279, 7.594, 7.502], [2.848, 5.981, 10.665], [3.604, 5.835, 1.06], [9.266, 7.894, 0.009], [7.204, 7.956, 3.608], [1.139, 6.128, 3.913], [0.402, 13.265, 12.665], [2.146, 0.163, 9.688], [12.843, 7.723, 7.153], [7.612, 11.231, 5.023], [0.331, 3.336, 12.648], [11.624, 8.052, 3.29], [7.722, 0.891, 0.116], [11.615, 1.099, 0.755]]}}, "run_times": ["a learned potential's quench at 0.5 K/ps in LAMMPS, 4 melts to a run, 4 runs (400 atoms): 6,121 to 6,643 s each on 4 vCPUs (AMD EPYC).", "a learned potential's quench of 6 small cells in LAMMPS (81 atoms): 235 s on 4 vCPUs (AMD EPYC).", "r²SCAN-D3 relaxation, 6 runs (79 to 81 atoms): 165 to 563 s each on 16 vCPUs (AMD EPYC, Intel Xeon).", "r²SCAN-D3 single point, 6 runs (79 to 81 atoms): 15 to 38 s each on 16 vCPUs (AMD EPYC, Intel Xeon).", "HSE06 single point, 6 runs (79 to 81 atoms): 27 to 94 s each on 16 vCPUs (AMD EPYC, Intel Xeon)."]}